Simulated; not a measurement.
{"series": "Re at the Σ3 (111)[1-10] symmetric tilt boundary of bcc metals", "what_changes": "the host", "about": "These values are gathered from the members' own records, and the series may have further members that aren't given here. A pair of members is compared in the methods that have both. The methods disagree on it if two put it in opposite orders, each by more than any stated margin, and it's otherwise too close to tell if one is within that margin. Signs are counted likewise. A percentage is null where the mean size is within the margin. Agreement between methods doesn't show that they're right.", "quantities": [{"quantity": "segregation energy, in eV: the guest's lowest form at the boundary less its lowest in the bulk, so negative where it's bound", "methods_and_checks": ["r²SCAN relaxations, from a learned potential's search, with the other methods as single points on those structures, scaled to their own lattices. They're at 0 K, with one guest in a small periodic cell. In our tests on 14 cases in metals, twice the area moved the lowest segregation energy by 0.04 eV on average (6% of the mean size, and at most 0.20 eV), and the change in the work of separation by 0.05 eV on average (5% of the mean size, and at most 0.39 eV). Harder searches on other potentials found a form over 0.05 eV lower, in the bulk or at the boundary, in none of 40 random cases, and on the faces in 1 of 40. This sort missed its lab check, of segregation energies in metals. Differences between guests' enthalpies in one metal were off by 0.43 eV, or 139% of their measured size. The median of three of our higher-energy boundaries stood for a polycrystal. Ours is the lowest site's energy at 0 K, while a measurement is made hot, and averages over many sites."], "members": [{"member": "Mo", "r²SCAN": -0.48, "PBEsol": -0.46, "RPBE": -0.46}, {"member": "W", "r²SCAN": -0.73, "PBEsol": -0.71, "RPBE": -0.69}], "agreement": {"margin": 0.05, "all methods": {"on_each_member's_sign": {"agree": 2, "disagree": 0}, "on_each_pair's_order": {"agree": 1, "disagree": 0}}, "PBEsol against r²SCAN": {"on_each_member's_sign": {"agree": 2, "disagree": 0}, "on_each_pair's_order": {"agree": 1, "disagree": 0}, "mean_difference": 0.02, "mean_absolute_difference_as_percent_of_the_mean_size": 3.3, "mean_absolute_difference_in_changes_between_members_as_percent_of_their_mean_size": 0.0}, "RPBE against r²SCAN": {"on_each_member's_sign": {"agree": 2, "disagree": 0}, "on_each_pair's_order": {"agree": 1, "disagree": 0}, "mean_difference": 0.03, "mean_absolute_difference_as_percent_of_the_mean_size": 5.0, "mean_absolute_difference_in_changes_between_members_as_percent_of_their_mean_size": 8.0}}}, {"quantity": "change in the ideal work of separation, in eV for each guest, when the boundary is parted into two free faces, with the guest in its lowest form on or just under either face", "methods_and_checks": ["r²SCAN relaxations, from a learned potential's search, with the other methods as single points on those structures, scaled to their own lattices. They're at 0 K, with one guest in a small periodic cell. In our tests on 14 cases in metals, twice the area moved the lowest segregation energy by 0.04 eV on average (6% of the mean size, and at most 0.20 eV), and the change in the work of separation by 0.05 eV on average (5% of the mean size, and at most 0.39 eV). Harder searches on other potentials found a form over 0.05 eV lower, in the bulk or at the boundary, in none of 40 random cases, and on the faces in 1 of 40. This sort passed its lab check, of the sign of a guest's effect on cohesion in metals. Most of those measurements are loose, and the size of the change is unchecked."], "members": [{"member": "Mo", "r²SCAN": 0.21, "PBEsol": 0.23, "RPBE": 0.2}, {"member": "W", "r²SCAN": 0.13, "PBEsol": 0.17, "RPBE": 0.13}], "agreement": {"margin": 0.05, "all methods": {"on_each_member's_sign": {"agree": 2, "disagree": 0}, "on_each_pair's_order": {"agree": 1, "disagree": 0}}, "PBEsol against r²SCAN": {"on_each_member's_sign": {"agree": 2, "disagree": 0}, "on_each_pair's_order": {"agree": 1, "disagree": 0}, "mean_difference": 0.03, "mean_absolute_difference_as_percent_of_the_mean_size": 17.6, "mean_absolute_difference_in_changes_between_members_as_percent_of_their_mean_size": 25.0}, "RPBE against r²SCAN": {"on_each_member's_sign": {"agree": 2, "disagree": 0}, "on_each_pair's_order": {"agree": 1, "disagree": 0}, "mean_difference": -0.005, "mean_absolute_difference_as_percent_of_the_mean_size": 2.9, "mean_absolute_difference_in_changes_between_members_as_percent_of_their_mean_size": 12.5}}}]}